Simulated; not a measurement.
{"series": "Adsorption of fluorinating gases on amorphous Al₂O₃ with 7.2 F per nm²", "what_changes": "the gas", "about": "These values are gathered from the members' own records, and the series may have further members that aren't given here. A pair of members is compared in the methods that have both. The methods disagree on it if two put it in opposite orders, each by more than any stated margin, and it's otherwise too close to tell if one is within that margin. Signs are counted likewise. A percentage is null where the mean size is within the margin. Agreement between methods doesn't show that they're right.", "quantities": [{"quantity": "adsorption energy, in eV", "methods_and_checks": ["Plane-wave PAW DFT, with one adsorbate in a periodic slab's cell. A learned potential proposed the poses, r²SCAN+rVV10 relaxed the best, and the other functionals took its lowest structure, which they relaxed again on metals and left as it was elsewhere, so another form may be lower in them. Each value is for the lowest structure found in which the adsorbate stays whole, counted from the clean slab and the free adsorbate, and is negative for binding. A member that reacted in every start, or in effect in its lowest structure, is missing. Reactions weren't searched for and no barrier was calculated, so a member with no remark on a lower product may be only metastable too. Members can also differ in their cell, as each one's coverage shows, and unlike surfaces in their slab's thickness and in how fully they're ended."], "members": [{"member": "HF", "note": "0.9 per nm²; F bonded to the surface's Al at 1.91 Å, hydrogen-bonded, with 1 Al–F bond of the slab opened; counted from a metastable form of the clean slab; the search also met a lower product of a reaction, at -1.89 eV in r²SCAN+rVV10; its class is unchecked against measurements", "r²SCAN+rVV10": -1.0, "rev-vdW-DF2": -0.91, "RPBE-D3": -0.79, "HSE06-D3": -0.89, "ωB97M-V": -0.9}, {"member": "F2", "note": "0.9 per nm²; F bonded to the surface's Al at 2.07 Å; counted from a metastable form of the clean slab; the search also met a lower product of a reaction, at -3.43 eV in r²SCAN+rVV10; its class is unchecked against measurements", "r²SCAN+rVV10": -0.36, "rev-vdW-DF2": -0.32, "RPBE-D3": -0.19, "HSE06-D3": -0.07, "ωB97M-V": -0.11}, {"member": "NF3", "note": "0.9 per nm²; F bonded to the surface's Al at 1.93 Å, with 1 F–N bond much stretched; counted from a metastable form of the clean slab; the search also met a lower product of a reaction, at -4.83 eV in r²SCAN+rVV10; its class is unchecked against measurements; its own record has a doubt", "r²SCAN+rVV10": -0.57, "rev-vdW-DF2": -0.45, "RPBE-D3": -0.29, "HSE06-D3": -0.19, "ωB97M-V": -0.32}, {"member": "SF6", "note": "0.9 per nm²; F partly bonded to the surface's Al at 2.19 Å; counted from a metastable form of the clean slab; its class is unchecked against measurements", "r²SCAN+rVV10": -0.46, "rev-vdW-DF2": -0.31, "RPBE-D3": -0.27, "HSE06-D3": -0.37, "ωB97M-V": -0.43}, {"member": "ClF3", "note": "0.9 per nm²; F bonded to the surface's Al at 1.78 Å, with 1 Cl–F bond much stretched, with 1 Al–F bond of the slab opened; counted from a metastable form of the clean slab; its class is unchecked against measurements; its own record has a doubt", "r²SCAN+rVV10": -1.5, "rev-vdW-DF2": -1.35, "RPBE-D3": -1.19, "HSE06-D3": -1.31, "ωB97M-V": -1.45}, {"member": "XeF2", "note": "0.9 per nm²; F bonded to the surface's Al at 1.85 Å; counted from a metastable form of the clean slab; the search also met a lower product of a reaction, at -3.10 eV in r²SCAN+rVV10; its class is unchecked against measurements", "r²SCAN+rVV10": -1.41, "rev-vdW-DF2": -1.21, "RPBE-D3": -1.06, "HSE06-D3": -1.33, "ωB97M-V": -1.46}], "agreement": {"margin": 0.05, "all methods": {"on_each_member's_sign": {"agree": 6, "disagree": 0}, "on_each_pair's_order": {"agree": 12, "disagree": 1, "too_close_to_tell": 2}}, "rev-vdW-DF2 against r²SCAN+rVV10": {"on_each_member's_sign": {"agree": 6, "disagree": 0}, "on_each_pair's_order": {"agree": 14, "disagree": 0, "too_close_to_tell": 1}, "mean_difference": 0.125, "mean_absolute_difference_as_percent_of_the_mean_size": 14.2, "mean_absolute_difference_in_changes_between_members_as_percent_of_their_mean_size": 11.2}, "RPBE-D3 against r²SCAN+rVV10": {"on_each_member's_sign": {"agree": 6, "disagree": 0}, "on_each_pair's_order": {"agree": 14, "disagree": 0, "too_close_to_tell": 1}, "mean_difference": 0.252, "mean_absolute_difference_as_percent_of_the_mean_size": 28.5, "mean_absolute_difference_in_changes_between_members_as_percent_of_their_mean_size": 14.8}, "HSE06-D3 against r²SCAN+rVV10": {"on_each_member's_sign": {"agree": 6, "disagree": 0}, "on_each_pair's_order": {"agree": 13, "disagree": 1, "too_close_to_tell": 1}, "mean_difference": 0.19, "mean_absolute_difference_as_percent_of_the_mean_size": 21.5, "mean_absolute_difference_in_changes_between_members_as_percent_of_their_mean_size": 24.3}, "ωB97M-V against r²SCAN+rVV10": {"on_each_member's_sign": {"agree": 6, "disagree": 0}, "on_each_pair's_order": {"agree": 13, "disagree": 1, "too_close_to_tell": 1}, "mean_difference": 0.105, "mean_absolute_difference_as_percent_of_the_mean_size": 13.8, "mean_absolute_difference_in_changes_between_members_as_percent_of_their_mean_size": 24.6}}}]}